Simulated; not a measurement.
{"material": "Fm-3m ZrN(100) on Fm-3m MnO(100)", "family": "metals on semiconductors and insulators", "design": {"substrate": "MnO", "film": "ZrN", "fit": 1}, "method": "One abrupt interface between two stoichiometric slabs in vacuum, at 0 K, with the film strained to the substrate. Indices are on the axes of each space group's standard setting. Each crystal was relaxed beforehand in r²SCAN+rVV10 in VASP. The learned potential PET-MAD ranked its faces and endings, and with D3 chose the arrangement, and but for magnetic metals and some other magnets set the film's thinning and inner displacements and each slab's far face, which DFT holds as they are. r²SCAN+rVV10 in our DFT code (PAW, 480 eV, dipole correction) relaxed up to 6 Å on each side of the interface, and the same atoms of each slab alone, for up to three pairs of endings. The values are those of the pair with the highest work of separation less the cost of its two cuts, which is the potential's less what the bare slabs gain in DFT. Band edges are those of the unstrained bulk crystals in HSE06, plus any spin–orbit shift from r²SCAN in VASP, lined up by the atoms' potentials in each slab's middle, and followed to the interface along any field there.", "check_against_measurements": {"summary": "The barriers were compared with published measurements on 249 pairs, whatever face was measured and with a pair's two barriers related by its measured gap, and were 0.45 eV off for electrons and 0.53 for holes (root mean square), with the largest misses on wide gaps. Their differences between two substrates under one metal beat predicting none, though for electrons only narrowly without the gaps of over 5 eV, but those between two metals on one substrate didn't: they were 0.44 eV off against 0.38, though 70% of those measured at 0.2 eV or more had the right sign. The works were compared with those of 62 pairs, mostly from liquid drops on ceramics or glass and then raised by 28% (the median by which the solid metals' calculated surface energies exceed their liquids' measured surface tensions), and were 0.76 J/m² too high on average, most of all on nitrides, SiC and diamond, and their differences were worse than predicting none (1.04 against 0.54 J/m²). The dipole is unchecked. Where two metals' barriers were calculated to differ by 0.65 eV or more, the measured difference was typically a third of that, so a ranking of metals is the calculation's, and may not hold in real contacts. The 25 electron barriers that were calculated at 0.6 eV or less, with 1.5 eV or more for holes, were 0.5 eV too low on average. About a fifth of the library was added after this comparison: most of its magnets, ordered alloys and semimetals, every crystal of over 24 atoms, and those with Pr, Nd or a noble gas. Eleven electron barriers with those metals, seven of them Cr's, were then 0.77 eV off, or 0.43 without Cr on BN, which was 2.2 eV too low. Three more were stopped unfinished.", "properties": {"electron barrier": {"bar": "missed, with an error in a change of substrate of 0.63 eV, against a bar of 0.40 and 1.31 for predicting no change", "least_change_taken_as_resolved": "0.65 eV"}, "hole barrier": {"bar": "missed, with an error in a change of substrate of 0.80 eV, against a bar of 0.40 and 1.71 for predicting no change", "least_change_taken_as_resolved": "0.8 eV"}}, "failed": {"a barrier's change between two metals on one substrate": "an error of 0.44 eV, against a bar of 0.40 and 0.38 for predicting no change", "work of separation": "an error in a change of 1.04 J/m², against a bar of 0.45 and 0.54 for predicting no change"}}, "known_limit": "Against measurements of liquid metals on crystals with a gap, this method's works of separation did worse than predicting no change. They are those of ideal, clean faces, and can be many times the measured ones, above all on diamond, SiC and nitrides. Our DFT code often warns that a k-mesh, which is shifted off Γ, lacks the crystal's symmetry. For 107 bulk crystals with that warning, the HSE06 gaps were within 0.1 eV of VASP's. Its effect on the slabs is untested.", "warnings": ["HSE06 can miss a magnet's gap by over 1 eV. It makes those of iron(III)'s and chromium(III)'s oxides too wide, and those of manganese(II)'s compounds too narrow.", "Nothing tests how far the two crystals would react in time, or whether this interface could be grown. Other faces, endings or oxygen contents can give very different values."], "substrate": {"formula": "MnO", "space_group": "Fm-3m", "lattice_lengths_A": [4.399, 4.399, 4.399], "face": "(100)", "cells_in_the_ending": 1, "outer_planes_before_relaxing": "Mn₂O₂, Mn₂O₂ at 2.2 Å", "on_the_relaxed_bare_face": "each element's outermost atom lies at a depth of 0.0 Å for O and 0.0 Å for Mn", "space_group_note": "The group is that without the spins. The cell was relaxed in a magnetic order of lower symmetry.", "hse06_gap_eV": 3.01, "r2scan_rvv10_gap_without_spin_orbit_coupling_eV": 1.68, "spin_orbit_coupling_included": false, "bare_ionisation_energy_eV": 5.03, "bare_electron_affinity_eV": 2.02}, "film": {"formula": "ZrN", "space_group": "Fm-3m", "lattice_lengths_A": [4.58, 4.58, 4.58], "face": "(100)", "cells_in_the_ending": 1, "outer_planes_before_relaxing": "ZrN, ZrN at 2.3 Å", "on_the_relaxed_bare_face": "each element's outermost atom lies at a depth of 0.0 Å for N and 0.2 Å for Zr", "note": "The lattice lengths are the unstrained crystal's, and the bare levels the strained film's.", "bare_work_function_eV": 2.12}, "fit": "2 cells of ZrN(100) on 1 of MnO(100), with [011] along [011], in 19.3 Å² and 60 atoms; the film is strained by −3.0% and −4.9% in the plane and +1.3% along its normal", "values": {"electron_barrier_eV": 0.24, "hole_barrier_eV": 2.77, "work_of_separation_J_per_m2": 2.57, "shortest_distance_across_A": 2.19, "interface_dipole_eV": -0.14}, "standard_errors": {}, "definitions": {"electron_barrier_eV": "The substrate's conduction edge less the Fermi level.", "hole_barrier_eV": "The Fermi level less the substrate's valence edge.", "work_of_separation_J_per_m2": "The energy to part the interface into two relaxed slabs, with the film still strained.", "shortest_distance_across_A": "The shortest distance between an atom of the substrate and one of the film.", "interface_dipole_eV": "How far joining raises the film's levels against the substrate's, from where a common vacuum level puts them."}, "search": ["the learned potential PET-MAD, with D3's dispersion, relaxed 32 placings, and has a work of separation of 2.82 J/m² for this one", "MnO ends, before relaxing and in one cell of its face, in Mn₂O₂, Mn₂O₂ at 2.2 Å", "ZrN ends, before relaxing and in one cell of its face, in ZrN, ZrN at 2.3 Å", "the potential has no spin, and was given Mg in place of Mn", "in the search, magnetic MnO kept its bulk's structure throughout"], "other_endings": [], "bonding": "shortest distance across 2.19 Å (N–Mn, the film's atom first); contacts within 1.17 times their covalent radii and 0.7 Å of both atoms' shortest: N–Mn 10.3 per nm² at 2.19 Å, Zr–O 10.3 per nm² at 2.32 Å", "magnetism": ["bulk MnO is antiferromagnetic, with 4.4 µB on Mn, which came lowest from 3 collinear starts in VASP's r²SCAN before it was relaxed, by 50 meV for each magnetic atom; longer and non-collinear orders weren't tried, and the real crystal's may differ", "in our DFT code's spheres, which differ from VASP's, its magnetic atoms nearest the interface have 4.1 µB on Mn, against 4.1 µB on Mn at the bare face; inside the slab they have 4.2 µB on Mn", "MnO's cells are counted as magnetic ones, and its slab's moments needn't cancel", "with spins started as in the bulk, the joined cell has 0.0 µB, and its parts 0.0"], "moments_of_the_structures_atoms_bohr_magnetons": [4.16, 0.04, -4.16, -0.04, 4.16, -0.01, -4.16, 0.01, 4.16, 0.0, -4.16, -0.0, 4.16, 0.0, -4.16, -0.0, 4.16, 0.0, -4.16, -0.0, 4.16, 0.0, -4.16, -0.0, 4.15, 0.0, -4.15, -0.0, 4.16, 0.0, -4.16, -0.0, 4.09, -0.04, -4.09, 0.04, -0.0, -0.0, -0.0, 0.0, 0.0, -0.0, 0.0, -0.0, -0.0, -0.0, -0.01, 0.03, 0.0, 0.0, 0.0, -0.0, -0.0, 0.0, -0.0, 0.0, 0.0, 0.0, 0.01, -0.03], "structure": {"cell_A": [[3.141, 0.0, 0.0], [0.0, 6.158, 0.0], [0.0, 0.0, 44.8]], "symbols": "Mn O Mn O Mn O Mn O Mn O Mn O Mn O Mn O Mn O Mn O Mn O Mn O Mn O Mn O Mn O Mn O Mn O Mn O Zr N Zr N Zr N Zr N Zr N Zr N Zr N Zr N Zr N Zr N Zr N Zr N", "substrate_atoms": 36, "positions_from_the_learned_potential_A": [[0.0, 5.66, 6.62], [1.57, 1.04, 6.62], [0.0, 2.58, 6.62], [1.57, 4.12, 6.62], [1.57, 1.1, 8.82], [0.0, 2.64, 8.82], [1.57, 4.18, 8.82], [0.0, 5.72, 8.82], [0.0, 2.7, 11.02], [1.57, 4.24, 11.02], [0.0, 5.78, 11.02], [1.57, 1.16, 11.02], [1.57, 4.3, 13.22], [0.0, 5.84, 13.22], [1.57, 1.23, 13.22], [0.0, 2.76, 13.22], [0.0, 5.91, 15.42], [1.57, 1.29, 15.42], [0.0, 2.83, 15.42], [1.57, 4.37, 15.42], [1.57, 1.35, 17.62], [0.0, 2.89, 17.62], [1.57, 4.43, 17.62], [0.0, 5.97, 17.62], [0.0, 2.95, 19.81], [1.57, 4.49, 19.81], [0.0, 6.03, 19.81], [1.57, 1.41, 19.81], [1.57, 4.56, 22.01], [0.0, 6.1, 22.01], [1.57, 1.48, 22.01], [0.0, 3.02, 22.01], [0.0, 0.0, 24.21], [1.57, 1.54, 24.21], [0.0, 3.08, 24.21], [1.57, 4.62, 24.21], [0.0, 6.15, 37.94], [1.57, 4.62, 38.18], [1.57, 1.53, 35.71], [0.0, 6.15, 35.75], [0.0, 6.15, 33.41], [1.57, 1.54, 33.41], [1.57, 1.54, 31.09], [0.0, 6.15, 31.09], [3.14, 6.15, 28.76], [1.57, 1.53, 28.8], [1.57, 1.54, 26.53], [0.0, 6.16, 26.37], [0.0, 3.07, 37.94], [1.57, 1.54, 38.18], [1.57, 4.61, 35.71], [0.0, 3.07, 35.75], [0.0, 3.07, 33.41], [1.57, 4.61, 33.41], [1.57, 4.61, 31.09], [0.0, 3.07, 31.09], [3.14, 3.07, 28.76], [1.57, 4.61, 28.8], [1.57, 4.62, 26.53], [0.0, 3.08, 26.37]], "relaxed_positions_A": [[0.0, 5.66, 6.62], [1.57, 1.04, 6.62], [0.0, 2.58, 6.62], [1.57, 4.12, 6.62], [1.57, 1.1, 8.82], [0.0, 2.64, 8.82], [1.57, 4.18, 8.82], [0.0, 5.72, 8.82], [0.0, 2.7, 11.02], [1.57, 4.24, 11.02], [0.0, 5.78, 11.02], [1.57, 1.16, 11.02], [1.57, 4.3, 13.22], [0.0, 5.84, 13.22], [1.57, 1.23, 13.22], [0.0, 2.76, 13.22], [0.0, 5.91, 15.42], [1.57, 1.29, 15.42], [0.0, 2.83, 15.42], [1.57, 4.37, 15.42], [1.57, 1.35, 17.62], [0.0, 2.89, 17.62], [1.57, 4.43, 17.62], [0.0, 5.97, 17.62], [-0.0, 2.95, 19.81], [1.57, 4.49, 19.81], [-0.0, 6.03, 19.81], [1.57, 1.41, 19.81], [1.57, 4.56, 22.01], [-0.0, 6.09, 22.01], [1.57, 1.48, 22.01], [-0.0, 3.01, 22.01], [-0.0, 0.02, 24.2], [1.57, 1.54, 24.2], [-0.0, 3.09, 24.2], [1.57, 4.62, 24.2], [-0.0, 6.15, 37.96], [1.57, 4.62, 38.2], [1.57, 1.53, 35.74], [-0.0, 6.15, 35.77], [-0.0, 6.15, 33.44], [1.57, 1.54, 33.44], [1.57, 1.54, 31.12], [-0.0, 6.15, 31.12], [3.14, 6.15, 28.77], [1.57, 1.54, 28.82], [1.57, 1.54, 26.52], [-0.0, 6.15, 26.39], [-0.0, 3.07, 37.96], [1.57, 1.54, 38.2], [1.57, 4.61, 35.74], [-0.0, 3.07, 35.77], [-0.0, 3.07, 33.44], [1.57, 4.61, 33.44], [1.57, 4.61, 31.12], [-0.0, 3.07, 31.12], [3.14, 3.07, 28.77], [1.57, 4.61, 28.82], [1.57, 4.61, 26.52], [-0.0, 3.07, 26.39]], "largest_force_eV_per_A": 0.027}, "run_times": ["structure search with the learned potential PET-MAD and D3 (60 atoms): 70 s on 16 vCPUs (AMD EPYC).", "r²SCAN+rVV10 potentials and edges of a bulk crystal in our DFT code (4 atoms): 5 s on 16 vCPUs (AMD EPYC).", "HSE06 band edges of a bulk crystal in our DFT code (4 atoms): 9 s on 16 vCPUs (AMD EPYC).", "r²SCAN+rVV10 relaxation of a slab in our DFT code, 3 runs (24 to 60 atoms): 30 to 440 s each on 16 vCPUs (AMD EPYC, Intel Xeon).", "r²SCAN+rVV10 single point of a slab in our DFT code, 3 runs (24 to 60 atoms): 38 to 352 s each on 16 vCPUs (AMD EPYC, Intel Xeon)."]}